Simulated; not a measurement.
{"series": "Adsorption of the disubstituted silanes, SiH2X2, on bare α-Al₂O₃(0001)", "what_changes": "the group X", "about": "These values are gathered from the members' own records, and the series may have further members that aren't given here. A pair of members is compared in the methods that have both. The methods disagree on it if two put it in opposite orders, each by more than any stated margin, and it's otherwise too close to tell if one is within that margin. Signs are counted likewise. A percentage is null where the mean size is within the margin. Agreement between methods doesn't show that they're right.", "quantities": [{"quantity": "adsorption energy, in eV", "methods_and_checks": ["Plane-wave PAW DFT, with one adsorbate in a periodic slab's cell. A learned potential proposed the poses, r²SCAN+rVV10 relaxed the best, and the other functionals took its lowest structure, which they relaxed again on metals and left as it was elsewhere, so another form may be lower in them. Each value is for the lowest structure found in which the adsorbate stays whole, counted from the clean slab and the free adsorbate, and is negative for binding. A member that reacted in every start, or in effect in its lowest structure, is missing. Reactions weren't searched for and no barrier was calculated, so a member with no remark on a lower product may be only metastable too. Members can also differ in their cell, as each one's coverage shows, and unlike surfaces in their slab's thickness and in how fully they're ended."], "members": [{"member": "SiH2Cl2", "note": "0.7 per nm²; Si bonded to the surface's O at 1.70 Å; the search also met a lower product of a reaction, at -3.14 eV in r²SCAN+rVV10; its class is unchecked against measurements", "r²SCAN+rVV10": -1.19, "rev-vdW-DF2": -1.02, "RPBE-D3": -1.08, "HSE06-D3": -1.3, "ωB97M-V": -1.09}, {"member": "SiH2I2", "note": "0.7 per nm²; Si bonded to the surface's O at 1.69 Å; the search also met a lower product of a reaction, at -5.33 eV in r²SCAN+rVV10; its class is unchecked against measurements", "r²SCAN+rVV10": -1.43, "rev-vdW-DF2": -1.27, "RPBE-D3": -1.36, "HSE06-D3": -1.67, "ωB97M-V": -1.3}, {"member": "SiH2(NMe2)2", "note": "0.7 per nm²; N bonded to the surface's Al at 1.87 Å, with 1 Si–N bond much stretched, with 1 Al–O bond of the slab opened; its class is unchecked against measurements; its own record has a doubt", "r²SCAN+rVV10": -3.21, "rev-vdW-DF2": -2.96, "RPBE-D3": -2.98, "HSE06-D3": -3.4, "ωB97M-V": -3.28}, {"member": "SiH2(NEt2)2", "note": "0.7 per nm²; N bonded to the surface's Al at 1.88 Å, with 2 Si–N bonds much stretched; its class is unchecked against measurements; its own record has a doubt", "r²SCAN+rVV10": -3.35, "rev-vdW-DF2": -3.05, "RPBE-D3": -3.15, "HSE06-D3": -3.61, "ωB97M-V": -3.47}, {"member": "SiH2(NHtBu)2", "note": "0.7 per nm²; N bonded to the surface's Al at 1.88 Å, with 1 Si–N bond much stretched, with 1 Al–O bond of the slab opened; its class is unchecked against measurements; its own record has a doubt", "r²SCAN+rVV10": -3.21, "rev-vdW-DF2": -2.97, "RPBE-D3": -3.07, "HSE06-D3": -3.51, "ωB97M-V": -3.29}], "agreement": {"margin": 0.05, "all methods": {"on_each_member's_sign": {"agree": 5, "disagree": 0}, "on_each_pair's_order": {"agree": 9, "disagree": 0, "too_close_to_tell": 1}}, "rev-vdW-DF2 against r²SCAN+rVV10": {"on_each_member's_sign": {"agree": 5, "disagree": 0}, "on_each_pair's_order": {"agree": 9, "disagree": 0, "too_close_to_tell": 1}, "mean_difference": 0.224, "mean_absolute_difference_as_percent_of_the_mean_size": 9.0, "mean_absolute_difference_in_changes_between_members_as_percent_of_their_mean_size": 5.9}, "RPBE-D3 against r²SCAN+rVV10": {"on_each_member's_sign": {"agree": 5, "disagree": 0}, "on_each_pair's_order": {"agree": 9, "disagree": 0, "too_close_to_tell": 1}, "mean_difference": 0.15, "mean_absolute_difference_as_percent_of_the_mean_size": 6.1, "mean_absolute_difference_in_changes_between_members_as_percent_of_their_mean_size": 6.7}, "HSE06-D3 against r²SCAN+rVV10": {"on_each_member's_sign": {"agree": 5, "disagree": 0}, "on_each_pair's_order": {"agree": 9, "disagree": 0, "too_close_to_tell": 1}, "mean_difference": -0.22, "mean_absolute_difference_as_percent_of_the_mean_size": 8.9, "mean_absolute_difference_in_changes_between_members_as_percent_of_their_mean_size": 7.4}, "ωB97M-V against r²SCAN+rVV10": {"on_each_member's_sign": {"agree": 5, "disagree": 0}, "on_each_pair's_order": {"agree": 9, "disagree": 0, "too_close_to_tell": 1}, "mean_difference": -0.008, "mean_absolute_difference_as_percent_of_the_mean_size": 4.0, "mean_absolute_difference_in_changes_between_members_as_percent_of_their_mean_size": 11.1}}}]}